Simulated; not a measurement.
{"series": "Wet etching by water, helped by NH₃, with 3 further water molecules: Si–H, with OH or GeH₃ on the centre", "what_changes": "the number of GeH₃ groups on the centre", "about": "These values are gathered from the members' own records, and the series may have further members that aren't given here. A pair of members is compared in the methods that have both. The methods disagree on it if two put it in opposite orders, each by more than any stated margin, and it's otherwise too close to tell if one is within that margin. Signs are counted likewise. A percentage is null where the mean size is within the margin. Agreement between methods doesn't show that they're right.", "quantities": [{"quantity": "the free-energy barrier at 25 °C, in kJ/mol, as the largest rise from the separate reactants, their complex or an intermediate", "methods_and_checks": ["Each cluster is a free molecule, whose name gives the bond that breaks after a dash, or as atoms 1 and 2 of its SMILES, and one step's rate isn't a film's etch rate. The functionals' values are def2-TZVPD single points by PySCF 2.15.1, in SMD water unless another continuum is named, on B3LYP-D4's structures, which a learned potential proposed, and with B3LYP-D4's vibrations. Any CCSD(T) is Psi4 1.11's DLPNO, with MP2's correction to the basis limit and ωB97M-V's solvation. The separate reactants are the cluster alone, and the etchant with its waters, each at 1 mol/L but for water, which is pure. Every method's barrier is along the path whose top is the lowest found by ωB97M-V, though it may start from a minimum beside that path, and every method's highest free energy is on that same path, which needn't be the lowest by the other methods. These calculations missed their check against measurements. ωB97M-V's barriers are 13 kJ/mol (17%) off on average for molecules in water, and order 49 of 53 clearly different pairs rightly, but its differences are about as far off as the measured ones are large. Against films' etch rates it's 27 kJ/mol (30%) off for Si, Ge and their compounds, and 44 (54%) too low for metals' oxides. It orders only 24 of 35 clear pairs of films rightly, and wrongly makes nitride faster than silica in dilute HF, and Ge slower than Si in H₂O₂.", "Water's own path also runs in such a bath, so a barrier above water's doesn't mean that this etchant slows the step."], "members": [{"member": "Si(OH)₃–H", "note": "Associative.", "ωB97M-V": 76.8, "PBE0-D3(BJ)": 69.7, "r²SCAN-D4": 63.0, "LC-ωPBE-D3(BJ)": 78.3, "CCSD(T)": 90.7, "ωB97M-V in C-PCM": 81.7}, {"member": "Si(GeH₃)₃–H", "note": "Associative.", "ωB97M-V": 108.3, "PBE0-D3(BJ)": 98.5, "r²SCAN-D4": 89.7, "LC-ωPBE-D3(BJ)": 105.9, "ωB97M-V in C-PCM": 108.3}], "agreement": {"margin": 4.0, "all methods": {"on_each_member's_sign": {"agree": 2, "disagree": 0}, "on_each_pair's_order": {"agree": 1, "disagree": 0}}, "PBE0-D3(BJ) against ωB97M-V": {"on_each_member's_sign": {"agree": 2, "disagree": 0}, "on_each_pair's_order": {"agree": 1, "disagree": 0}, "mean_difference": -8.45, "mean_absolute_difference_as_percent_of_the_mean_size": 9.1, "mean_absolute_difference_in_changes_between_members_as_percent_of_their_mean_size": 8.6}, "r²SCAN-D4 against ωB97M-V": {"on_each_member's_sign": {"agree": 2, "disagree": 0}, "on_each_pair's_order": {"agree": 1, "disagree": 0}, "mean_difference": -16.2, "mean_absolute_difference_as_percent_of_the_mean_size": 17.5, "mean_absolute_difference_in_changes_between_members_as_percent_of_their_mean_size": 15.2}, "LC-ωPBE-D3(BJ) against ωB97M-V": {"on_each_member's_sign": {"agree": 2, "disagree": 0}, "on_each_pair's_order": {"agree": 1, "disagree": 0}, "mean_difference": -0.45, "mean_absolute_difference_as_percent_of_the_mean_size": 2.1, "mean_absolute_difference_in_changes_between_members_as_percent_of_their_mean_size": 12.4}, "ωB97M-V in C-PCM against ωB97M-V": {"on_each_member's_sign": {"agree": 2, "disagree": 0}, "on_each_pair's_order": {"agree": 1, "disagree": 0}, "mean_difference": 2.45, "mean_absolute_difference_as_percent_of_the_mean_size": 2.6, "mean_absolute_difference_in_changes_between_members_as_percent_of_their_mean_size": 15.6}}}, {"quantity": "the path's highest free energy above the separate reactants at 25 °C, in kJ/mol", "methods_and_checks": ["Each cluster is a free molecule, whose name gives the bond that breaks after a dash, or as atoms 1 and 2 of its SMILES, and one step's rate isn't a film's etch rate. The functionals' values are def2-TZVPD single points by PySCF 2.15.1, in SMD water unless another continuum is named, on B3LYP-D4's structures, which a learned potential proposed, and with B3LYP-D4's vibrations. Any CCSD(T) is Psi4 1.11's DLPNO, with MP2's correction to the basis limit and ωB97M-V's solvation. The separate reactants are the cluster alone, and the etchant with its waters, each at 1 mol/L but for water, which is pure. Every method's barrier is along the path whose top is the lowest found by ωB97M-V, though it may start from a minimum beside that path, and every method's highest free energy is on that same path, which needn't be the lowest by the other methods. These calculations missed their check against measurements. ωB97M-V's barriers are 13 kJ/mol (17%) off on average for molecules in water, and order 49 of 53 clearly different pairs rightly, but its differences are about as far off as the measured ones are large. Against films' etch rates it's 27 kJ/mol (30%) off for Si, Ge and their compounds, and 44 (54%) too low for metals' oxides. It orders only 24 of 35 clear pairs of films rightly, and wrongly makes nitride faster than silica in dilute HF, and Ge slower than Si in H₂O₂.", "Water's own path also runs in such a bath, so a barrier above water's doesn't mean that this etchant slows the step."], "members": [{"member": "Si(OH)₃–H", "ωB97M-V": 76.8, "PBE0-D3(BJ)": 69.7, "r²SCAN-D4": 63.0, "LC-ωPBE-D3(BJ)": 78.3, "CCSD(T)": 90.7, "ωB97M-V in C-PCM": 81.7}, {"member": "Si(GeH₃)₃–H", "ωB97M-V": 108.3, "PBE0-D3(BJ)": 98.5, "r²SCAN-D4": 89.7, "LC-ωPBE-D3(BJ)": 105.9, "ωB97M-V in C-PCM": 108.3}], "agreement": {"margin": 4.0, "all methods": {"on_each_member's_sign": {"agree": 2, "disagree": 0}, "on_each_pair's_order": {"agree": 1, "disagree": 0}}, "PBE0-D3(BJ) against ωB97M-V": {"on_each_member's_sign": {"agree": 2, "disagree": 0}, "on_each_pair's_order": {"agree": 1, "disagree": 0}, "mean_difference": -8.45, "mean_absolute_difference_as_percent_of_the_mean_size": 9.1, "mean_absolute_difference_in_changes_between_members_as_percent_of_their_mean_size": 8.6}, "r²SCAN-D4 against ωB97M-V": {"on_each_member's_sign": {"agree": 2, "disagree": 0}, "on_each_pair's_order": {"agree": 1, "disagree": 0}, "mean_difference": -16.2, "mean_absolute_difference_as_percent_of_the_mean_size": 17.5, "mean_absolute_difference_in_changes_between_members_as_percent_of_their_mean_size": 15.2}, "LC-ωPBE-D3(BJ) against ωB97M-V": {"on_each_member's_sign": {"agree": 2, "disagree": 0}, "on_each_pair's_order": {"agree": 1, "disagree": 0}, "mean_difference": -0.45, "mean_absolute_difference_as_percent_of_the_mean_size": 2.1, "mean_absolute_difference_in_changes_between_members_as_percent_of_their_mean_size": 12.4}, "ωB97M-V in C-PCM against ωB97M-V": {"on_each_member's_sign": {"agree": 2, "disagree": 0}, "on_each_pair's_order": {"agree": 1, "disagree": 0}, "mean_difference": 2.45, "mean_absolute_difference_as_percent_of_the_mean_size": 2.6, "mean_absolute_difference_in_changes_between_members_as_percent_of_their_mean_size": 15.6}}}]}